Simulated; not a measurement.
{"property": "nucleation of a metal on a surface: a small cluster, flat against heaped", "metal": "W", "atoms": 5, "substrate": "bare rutile TiO₂(110)", "series": ["W clusters on bare rutile TiO₂(110), by the number of atoms", "Clusters of 5 atoms on bare rutile TiO₂(110), by the metal", "Clusters of 5 W atoms, by the substrate"], "slab": "The slab was cut from the bulk crystal, with 3 trilayers, of which the lowest is held. Its back has split water, which stands in for the crystal below. Its cell has 126 atoms. Binding on this face swings with the number of layers. The slab's highest filled level lies in its lower half, about 0.3 eV inside the upper half's gap.", "method": "Plane-wave PAW DFT, with a dipole correction, a 2×2 k-mesh and 0.03 eV of Gaussian smearing, from which the energies are extrapolated to none. r²SCAN+rVV10 (cutoff 570 eV) chose the structures. PBEsol (510 eV) and rev-vdW-DF2 (510 eV) relaxed those again wherever they give a value, with no wider search. All are on r²SCAN+rVV10's lattice. In the DFT code each final energy had a search for lower electronic states with collinear spins, which doesn't try every magnetic order. There is no spin–orbit, zero-point or thermal term, and no vibrations were calculated. The free atom is in each method's lowest state, which needn't be the real atom's.", "search": "The learned potentials PET-MAD-S v1.6.0 and PET-OMat-S v1.0.0 (with D3) and a third one relaxed 470 random, grown and altered starts, and any that split or came within 4.3 Å of its periodic image was dropped. r²SCAN+rVV10 at 450 eV on a 1×1 k-mesh shifted off Γ began to relax 23 of their low structures, and went on with 8, of which 3 had the full settings. A potential also chose some of the relaxations' steps, but every structure here ends on DFT's own forces (at most 0.06 eV/Å, or 0.08 in the other relaxed methods).", "definitions": "A cluster is heaped if an atom sits on top of others, or stands over 1.2 Å above one and clearly further from the slab, so an upright one counts. Any other is called flat, and can be tilted, puckered or even three-dimensional. Either may be a saddle. One under which a bond of the slab has parted counts apart, as reacted. Reactions, alloying and defects weren't searched for. But for their difference, the energies are of the lower of flat and heaped, and a positive binding is a gain.", "known_errors": "This method missed our own marks against measurements. In r²SCAN+rVV10, dimers' binding on metals had a median error of 47% (0.09 eV; always guessing the measured median gives 34%), too strong in 6 of 14, with the right sign in 10 of 11 changes over 0.1 eV. Lone atoms' binding, nearly all on metals, had a median error of 26% (0.53 eV; always guessing the measured median gives 15%), too strong in 21 of 26, with the right sign in 48 of 62 changes over 0.1 eV. Whether the flat cluster of six is the lower gave the observed wetting in 50 of 59 pairs, and wrongly said 'wets' in 9 and 'does not wet' in 0, while guessing that metals alone are wetted gets 50. No nitride, silica or passivated face was among these. A search of twice the effort from another seed, on 25 random pairs of this sort, ended over 0.1 eV lower for 8 of 129 structures and as much higher for 1 (by at most 1.2 eV, or 11% of that one's binding against free atoms). It found 6 forms that the first hadn't, and missed 3. With a denser mesh (and a metal one layer thicker) or a wider sheet, the binding per atom of 12 clusters of four against free atoms moved by at most 0.09 eV (2%). Heaped less flat moved by at most 0.11 eV (10% of its mean size), but for one case whose new search missed the lowest heap, by 2.0 eV.", "doubts": ["Some of these results are doubtful; see the notes after them."], "note": "Its flat form's atoms differ in height by 1.0 Å, so that form isn't a level layer.", "energies_eV": {"heaped less flat, for the whole cluster (positive if flat is lower)": {"r²SCAN+rVV10": -1.83, "PBEsol": -1.94, "rev-vdW-DF2": -1.86}, "binding per atom, against lone adatoms": {"r²SCAN+rVV10": 1.91, "PBEsol": 2.16, "rev-vdW-DF2": 1.95}, "binding of the last atom, against a lone adatom": {"r²SCAN+rVV10": 3.11, "PBEsol": 3.63, "rev-vdW-DF2": 3.4}, "energy per atom over the bulk metal": {"r²SCAN+rVV10": 2.52, "PBEsol": 2.35, "rev-vdW-DF2": 2.29}, "binding per atom, against free atoms": {"r²SCAN+rVV10": 5.83, "PBEsol": 6.79, "rev-vdW-DF2": 6.45}, "binding against two clusters, of 3 and 2 atoms": {"r²SCAN+rVV10": 4.39, "PBEsol": 4.83, "rev-vdW-DF2": 4.42}}, "agreement_on_the_sign": {"heaped less flat, for the whole cluster (positive if flat is lower)": "all 3 methods agree", "binding per atom, against lone adatoms": "all 3 methods agree"}, "structures_in_r²SCAN+rVV10": {"surface_cell_ang": [[10.97, 0.0], [3.31, 10.46]], "flat": {"shape": "planar", "raised_atoms": 0, "distances_between_neighbours_ang": [2.39, 2.39, 2.46, 2.68, 2.68, 2.82], "each_atom's_nearest_in_the_slab_ang": ["O 1.98, O 2.24", "O 1.98, O 2.25", "O 1.98, O 2.12", "O 1.98, O 2.12", "Ti 2.53"], "heights_over_the_clean_slab's_highest_atom_but_H_ang": [0.57, 0.57, 0.61, 0.61, 1.52], "largest_move_of_a_slab_atom_but_H_ang": 0.45, "bader_charge_e": 3.07, "atoms'_Hirshfeld_moments_muB": [0.0, 0.0, 0.0, 0.0, 0.0], "moment_of_the_cell_muB": -1.4, "work_function_eV": 3.82, "binding_within_the_cluster_lifted_off_and_frozen_eV": 13.58, "binding_of_that_frozen_cluster_to_the_slab_eV": 13.73, "distance_to_its_periodic_image_ang": 7.0, "atoms_from_its_middle_ang": ["W -0.85 -2.14 -0.21", "W -2.29 -0.16 -0.20", "W -0.24 1.57 -0.16", "W 1.42 -0.71 -0.17", "W 1.96 1.44 0.74"], "nearest_slab_atoms_ang": ["O -2.39 -0.13 -2.18", "O -0.84 -2.24 -2.18", "O 0.08 1.66 -2.12", "O 1.61 -0.43 -2.12", "O 1.37 -2.75 -0.74", "O -2.20 2.13 -0.74", "O -0.99 -4.33 -0.70", "O -4.42 0.36 -0.70", "O 0.04 3.79 -0.75", "O 3.62 -1.10 -0.75", "Ti 2.09 1.53 -1.79", "Ti -0.39 -0.28 -2.08", "Ti -2.86 -2.10 -2.06", "Ti 0.41 -3.88 -2.09", "Ti -3.57 1.57 -2.09", "Ti 2.88 -2.10 -2.20", "Ti -1.14 3.38 -2.21", "O 2.53 3.45 -1.80", "O 4.06 1.37 -1.81"]}, "heaped": {"shape": "three-dimensional", "raised_atoms": 1, "distances_between_neighbours_ang": [2.49, 2.49, 2.49, 2.49, 2.59, 2.59, 2.64, 2.65], "each_atom's_nearest_in_the_slab_ang": ["O 2.04, O 2.20, O 2.33", "O 2.04, O 2.20, O 2.34", "O 2.04, O 2.19, O 2.33", "O 2.04, O 2.20, O 2.33", "Ti 3.64"], "heights_over_the_clean_slab's_highest_atom_but_H_ang": [0.66, 0.67, 0.66, 0.66, 2.33], "largest_move_of_a_slab_atom_but_H_ang": 0.33, "bader_charge_e": 2.95, "atoms'_Hirshfeld_moments_muB": [-0.1, 0.0, 0.0, -0.1, 0.0], "moment_of_the_cell_muB": 1.0, "work_function_eV": 4.13, "binding_within_the_cluster_lifted_off_and_frozen_eV": 17.29, "binding_of_that_frozen_cluster_to_the_slab_eV": 11.86, "distance_to_its_periodic_image_ang": 7.3, "atoms_from_its_middle_ang": ["W 0.26 1.83 -0.33", "W -1.82 0.30 -0.33", "W 1.83 -0.30 -0.34", "W -0.27 -1.83 -0.33", "W 0.00 0.00 1.33"], "nearest_slab_atoms_ang": ["O -2.00 0.14 -2.35", "O -0.47 -1.94 -2.36", "O 0.47 1.95 -2.36", "O 2.00 -0.14 -2.36", "O 1.74 -2.38 -1.03", "O -1.75 2.38 -1.03", "O 4.05 -0.71 -0.92", "O 0.54 4.07 -0.92", "O -0.52 -4.07 -0.92", "O -4.04 0.74 -0.92", "Ti 0.00 0.00 -2.31", "Ti 3.21 -1.81 -2.37", "Ti -0.76 3.60 -2.37", "Ti 0.77 -3.61 -2.35", "Ti -3.21 1.83 -2.35", "Ti 2.48 1.81 -2.31", "Ti -2.49 -1.82 -2.33"]}}, "lone_adatom": {"binding_against_the_free_atom_eV": {"r²SCAN+rVV10": 3.92, "PBEsol": 4.64, "rev-vdW-DF2": 4.5}, "in_r²SCAN+rVV10": {"each_atom's_nearest_in_the_slab_ang": ["O 1.80, O 1.82"], "heights_over_the_clean_slab's_highest_atom_but_H_ang": [0.9], "largest_move_of_a_slab_atom_but_H_ang": 0.57, "bader_charge_e": 1.41, "atoms'_Hirshfeld_moments_muB": [2.0], "moment_of_the_cell_muB": 2.5, "work_function_eV": 4.56}}, "free_atom's_unpaired_electrons": {"r²SCAN+rVV10": 6.0, "PBEsol": 6.0, "rev-vdW-DF2": 6.0, "HSE06+D3(BJ)": 6.0}, "bulk_metal_cohesive_energy_eV": {"r²SCAN+rVV10": 8.35, "PBEsol": 9.14, "rev-vdW-DF2": 8.73}, "clean_slab_in_r²SCAN+rVV10": {"band_edges_from_the_vacuum_on_a_2x2_mesh_through_Gamma_eV": [-7.53, -5.3]}, "other_runs": "Those of the lone adatom, the clean slab and the other references are in this pair's record of two atoms, and each smaller cluster's in its own.", "notes_on_the_results": {"doubts": ["With 1, 2 and 3 W a reacted structure lies lower in r²SCAN+rVV10, so the intact ones that the energies use are only metastable.", "The program questioned the state or energy of the lone adatom in HSE06+D3(BJ) (changed_filling, excitonic_instability), the flat cluster of 4 in HSE06+D3(BJ) (excitonic_instability), the heaped cluster of 4 in HSE06+D3(BJ) (dispersion_reference_change, excitonic_instability) and the heaped cluster in r²SCAN+rVV10 (reoriented_spins)."]}, "run_times": ["relaxations with a learned potential, and not DFT, 5 runs (131 atoms): 2 to 41 s each on one shared H100.", "search for a cluster's structures on the learned potential PET-MAD-S v1.6.0 (131 atoms): 1,280 s on 8 vCPUs (AMD EPYC).", "search for a cluster's structures on the learned potential PET-OMat-S v1.0.0 (131 atoms): 606 s on 8 vCPUs (AMD EPYC).", "r²SCAN+rVV10 points of a first look at a cluster, in the DFT code, 9 runs (131 atoms): 470 to 1,094 s each on 8 vCPUs (AMD EPYC, AMD EPYC 9755, Intel Xeon).", "r²SCAN+rVV10 points of a first look at a cluster (first steps chosen on PET-MAD-S v1.6.0, corrected to them), in the DFT code, 4 runs (131 atoms): 595 to 1,238 s each on 8 vCPUs (AMD EPYC, Intel Xeon).", "r²SCAN+rVV10 points of a first look at a cluster (first steps chosen on PET-OMat-S v1.0.0, corrected to them), in the DFT code, 10 runs (131 atoms): 418 to 1,835 s each on 8 vCPUs (AMD EPYC, AMD EPYC 9755, Intel Xeon).", "r²SCAN+rVV10 points that relax a cluster, in the DFT code, 4 runs (131 atoms): 587 to 1,465 s each on 8 vCPUs (AMD EPYC, Intel Xeon).", "r²SCAN+rVV10 points that relax a cluster (first steps chosen on PET-OMat-S v1.0.0, corrected to them), in the DFT code (131 atoms): 575 s on 8 vCPUs (Intel Xeon).", "r²SCAN+rVV10 points that relax a cluster (first steps chosen on PET-MAD-S v1.6.0, corrected to them), in the DFT code, 3 runs (131 atoms): 1,172 to 1,739 s each on 8 vCPUs (AMD EPYC, Intel Xeon).", "r²SCAN+rVV10 points that relax a cluster, with the search for lower states, in the DFT code, 2 runs (131 atoms): 1,437 to 2,515 s each on 16 vCPUs (Intel Xeon).", "r²SCAN+rVV10 points that relax a cluster, with the search for lower states (first steps chosen on PET-MAD-S v1.6.0, corrected to them), in the DFT code (131 atoms): 3,122 s on 16 vCPUs (Intel Xeon).", "PBEsol points that relax a cluster, with the search for lower states, in the DFT code (131 atoms): 1,930 s on 16 vCPUs (Intel Xeon).", "rev-vdW-DF2 points that relax a cluster, with the search for lower states, in the DFT code (131 atoms): 604 s on 16 vCPUs (AMD EPYC).", "r²SCAN+rVV10 single points of a cluster lifted off its slab, with the search for lower states, in the DFT code, 2 runs (5 atoms): 528 to 653 s each on 8 vCPUs (AMD EPYC).", "PBEsol points that relax a cluster, with the search for lower states (first steps chosen on PET-MAD-S v1.6.0, corrected to them), in the DFT code (131 atoms): 920 s on 16 vCPUs (Intel Xeon).", "rev-vdW-DF2 points that relax a cluster, with the search for lower states (first steps chosen on PET-MAD-S v1.6.0, corrected to them), in the DFT code (131 atoms): 1,403 s on 16 vCPUs (Intel Xeon)."]}